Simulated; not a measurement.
{"reaction": "TiF4 + (CH3)2NNH2 → Ti(CH3N(CH3)NH)F3 + HF", "what": "Protolysis in the gas: the CH3N(CH3)NH of (CH3)2NNH2 takes the place of F on Ti, and that leaves with its H.", "about": "One reaction of two uncharged molecules in the gas. The first is a precursor for atomic layer or chemical vapour deposition, a fragment of one or the product of its earlier exchanges, and the other a co-reactant, etchant, by-product or radical that it may meet. Such reactions run where doses overlap, and are only analogues of those on a surface. The reaction was listed by rule, so the same pair may react faster in another way, and its molecules may never have been made. Each is taken as a monomer, though some, such as BH3 and many of Al's, dimerise. Formulas show which atoms are joined, and no multiple bonds.", "method": {"program": "PySCF 2.15.1, in Gaussian basis sets with density fitting. Elements beyond Kr have scalar-relativistic core potentials, and lighter ones no relativity.", "search": "The learned potential OrbMol-v2 searched each molecule's shapes, conformers and spins. It sought the path from random guesses with the bonds half made, and by drawing the free molecules together, and followed each saddle down on both sides. Isomers of one complex are taken to interconvert freely.", "structures": "The lowest few forms of each molecule and the lowest path's saddles were relaxed in ωB97X-D3(BJ), in def2-TZVP with def2-SVP on C and H. So were that path's intermediates, and the reactants' complex and the deepest one where the potential binds them by over 34 kJ/mol, in one whole spin. That functional also gave the harmonic vibrations (by finite differences), the dipoles, the Mayer bond orders and the Hirshfeld charges, whose free atoms are spherical, spin-restricted Hartree–Fock ones.", "energies": "Single points on those structures in def2-TZVPD, with no counterpoise correction. ωB97M-V is the main method, and each molecule has the spin that is lowest in it. Open shells are unrestricted, and so is a singlet saddle, pair's complex or molecule with a partly filled d shell, where ωB97X-D3(BJ) finds that lower. Those states were tested for stability only in that functional, from which the others start. The d⁰ molecules of Cr, Ru and Os were tested too, unless a doubt says otherwise, but are taken as open shells only where all four functionals prefer that by 8 kJ/mol or more, since exact exchange favours it. Other singlet molecules are restricted and untested. r²SCAN has no exact exchange, and usually puts barriers too low. Spin–orbit coupling is left out, but for the levels of free O, OH and halogen atoms, which are from separate first-order PBE0 runs in our DFT code.", "CCSD(T)": "On restricted Hartree–Fock orbitals with a frozen core, in def2-TZVPP, plus MP2's change on going to def2-QZVPP. It isn't extrapolated to a complete basis. Transition metals' outer s and p shells, and the d shells of Ga to Br and In to I, are correlated in these valence bases with no counterpoise correction, which overbinds their saddles and complexes (by up to 26 kJ/mol, or 39%, in a few tests in MP2).", "thermal_terms": "Ideal gases at 1 bar, of rigid rotors with unscaled harmonic vibrations, each in one conformer. The entropy of modes under about 100 cm⁻¹ is damped by Grimme's formula. All the methods share these terms.", "rates": "Transition-state theory from the free reactants over each saddle, with Eckart's tunnelling. That is in series with their meeting, as hard spheres 5 Å across, and with the products' parting, by detailed balance with such a meeting (or for a single product, with its falling apart at kT/h). They're forward rates, in the limit of high pressure, with any complex in a steady state. An error of 10 kJ/mol changes one eightfold at 300 °C. The shared entropies' error can be tenfold too, and isn't in the spread."}, "known_errors": ["Against measurements on small molecules, ωB97M-V missed three of our five marks. Its reaction enthalpies are off by 7 kJ/mol on average (8%) in 27 cases with no transition metal, which passed, and by 20 (24%) in 14 with one, which missed. Its 16 rates of abstraction are off threefold on average, which passed. Its 12 other rates are off twentyfold, and their changes between like cases by 106%, which missed. The worst are its only two of transition metals: Ti(NMe2)4 with NH3 is ten million times too slow, for no known reason, and Fe(CO)4 with H2, which changes spin, 20,000 times too fast. Its 20 activation energies are off by 7 kJ/mol (42%), which missed. In that order CCSD(T), which lacks that Ti case, is off by 6%, 16%, elevenfold, eightfold and 21%. Four more cases have no calculated rate. Nearly all the rates are of silanes and germanes, and none is of Mo, W, Ru, Rh or Ir, nor of an exchange between centres, a silylation, an addition to an oxo or a transfer of O.", "In 47 random cases with a rate, most of them small, a separate search from other random starts gave one over ten times higher in 1 (2%), by 300,000 times, and over ten times lower in 2.", "DFT refines only the potential's lowest saddle for a stage, unless that fails. "], "molecules": {"TiF4": {"spin": "singlet", "reacting_bonds": ["Ti–F 1.74 Å, order 0.98"], "dipole_D": 0.0, "symmetry_number": 12}, "(CH3)2NNH2": {"spin": "singlet", "reacting_bonds": ["H–N 1.01 Å, order 0.99"], "dipole_D": 1.7, "symmetry_number": 1}, "Ti(CH3N(CH3)NH)F3": {"spin": "singlet", "reacting_bonds": ["Ti–N 1.85 Å, order 0.93; summed over that group's 2 donor atoms, 1.27"], "dipole_D": 5.63, "symmetry_number": 1}, "HF": {"spin": "singlet", "reacting_bonds": ["H–F 0.93 Å, order 0.97"], "dipole_D": 1.9, "symmetry_number": 1}}, "reaction_enthalpy_at_298_K_kJ_mol": {"ωB97M-V": 35.6, "PW6B95-D3(BJ)": 30.0, "PBE0-D3(BJ)": 32.9, "r²SCAN-D4": 40.2, "CCSD(T)": 17.5, "range": "22.7 kJ/mol, 73% of their mean size", "signs": "agree"}, "of_which_zero_point_kJ_mol": -10.0, "reaction_entropy_at_298_K_J_mol_K": -16.0, "ωB97M-V_reaction_free_energy_at_1_bar_kJ_mol": {"100 °C": 41.9, "200 °C": 43.6, "300 °C": 45.1, "400 °C": 46.4}, "paths": [{"whole_spin": "singlet", "tries": 128, "path": "The lowest found. A lower one may exist.", "stages": [{"saddle_between": "the reactants' complex and the products' complex, by descents on the potential, whose saddle is like this one", "imaginary_mode_cm-1": "265i", "enthalpy_over_the_free_reactants_at_298_K_kJ_mol": {"ωB97M-V": 22.5, "PW6B95-D3(BJ)": 21.5, "PBE0-D3(BJ)": 19.3, "r²SCAN-D4": 13.9, "CCSD(T)": 8.0, "range": "14.5 kJ/mol, 85% of their mean size", "signs": "agree"}, "of_which_zero_point_kJ_mol": -3.0, "entropy_at_298_K_J_mol_K": -172.9, "parting": ["Ti–F 2.30 Å, order 0.32", "H–N 1.39 Å, order 0.29"], "forming": ["Ti–N 2.02 Å, order 0.69; summed over that group's 2 donor atoms, 1.06", "H–F 1.06 Å, order 0.64"], "charge_on_the_first_reactants_atoms_e": -0.29, "structure_Å": "Ti 0.00 0.00 0.00; F -1.00 1.15 -1.72; F -1.37 0.58 0.95; F 1.28 1.21 -0.21; F 0.67 -1.17 1.14; C 1.02 -0.77 -2.96; H 0.65 -1.42 -3.77; H 0.66 0.25 -3.11; H 2.12 -0.76 -2.96; N 0.57 -1.27 -1.66; C 1.08 -2.61 -1.37; H 0.73 -2.94 -0.38; H 0.75 -3.33 -2.14; H 2.18 -2.58 -1.35; N -0.84 -1.15 -1.44; H -1.33 -2.03 -1.43; H -1.20 0.12 -1.87"}], "lowest_complexes_found": [{"what": "the reactants' complex", "enthalpy_over_the_free_reactants_at_298_K_kJ_mol": {"ωB97M-V": -87.6, "PW6B95-D3(BJ)": -84.2, "PBE0-D3(BJ)": -81.4, "r²SCAN-D4": -88.5, "range": "7.1 kJ/mol, 8% of their mean size", "signs": "agree"}, "entropy_at_298_K_J_mol_K": -165.2, "parting": ["Ti–F 1.78 Å, order 0.86", "H–N 1.02 Å, order 0.98"], "forming": ["Ti–N 2.32 Å, order 0.37", "H–F 2.19 Å, order 0.02"], "charge_on_the_first_reactants_atoms_e": -0.25}]}], "rates": {"°C": [100, 200, 300, 400], "log10_rate_constant_cm3_per_molecule_and_s": {"ωB97M-V": [-18.6, -17.8, -17.2, -16.8], "PW6B95-D3(BJ)": [-18.5, -17.7, -17.1, -16.7], "PBE0-D3(BJ)": [-18.2, -17.5, -16.9, -16.5], "r²SCAN-D4": [-17.4, -16.9, -16.4, -16.1], "CCSD(T)": [-16.6, -16.2, -15.9, -15.7], "range": [2.0, 1.6, 1.3, 1.1]}, "ωB97M-V_log10_chance_per_collision": [-9.2, -8.4, -7.9, -7.5], "ωB97M-V_limited_at_300_°C_by": "a saddle", "ωB97M-V_tunnelling_factor_at_the_highest_saddle": [1.0, 1.0, 1.0, 1.0]}, "run_times": ["search over shapes, conformers and spins, with the learned potential OrbMol-v2, 4 runs (2 to 15 atoms): 12 to 43 s each on 4 vCPUs (AMD EPYC, Intel Xeon).", "ωB97X-D3(BJ) relaxations and vibrations, and single points in four functionals, in PySCF, 2 runs (5 to 15 atoms): 105 to 1,752 s each on 8 vCPUs (AMD EPYC).", "ωB97X-D3(BJ) relaxations and vibrations, and single points in four functionals, in PySCF, 2 runs (2 to 12 atoms): 10 to 291 s each on 4 vCPUs (AMD EPYC).", "search for a reaction's path, with the learned potential OrbMol-v2, 2 runs (17 atoms): 246 to 541 s each on 16 vCPUs (AMD EPYC, Intel Xeon).", "ωB97X-D3(BJ) saddle search and vibrations, and single points in four functionals, in PySCF (17 atoms): 619 s on 16 vCPUs (AMD EPYC).", "ωB97X-D3(BJ) relaxation of a complex, its vibrations, and single points in four functionals, in PySCF (17 atoms): 1,132 s on 16 vCPUs (Intel Xeon).", "CCSD(T) in a triple-zeta basis, and MP2 in that and a quadruple-zeta one, in PySCF, 2 runs (15 to 17 atoms): 3,620 to 6,540 s each on 32 vCPUs (AMD EPYC).", "CCSD(T) in a triple-zeta basis, and MP2 in that and a quadruple-zeta one, in PySCF, 2 runs (5 to 12 atoms): 162 to 357 s each on 8 vCPUs (AMD EPYC).", "CCSD(T) in a triple-zeta basis, and MP2 in that and a quadruple-zeta one, in PySCF (2 atoms): 4 s on 4 vCPUs (AMD EPYC)."]}